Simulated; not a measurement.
{"series": "Wet etching by HO₂⁻, as an oxidant, with 3 further water molecules: M(OH)₂–M′ in a ten-atom cage, as on a (100) face", "what_changes": "the elements", "about": "These values are gathered from the members' own records, and the series may have further members that aren't given here. A pair of members is compared in the methods that have both. The methods disagree on it if two put it in opposite orders, each by more than any stated margin, and it's otherwise too close to tell if one is within that margin. Signs are counted likewise. A percentage is null where the mean size is within the margin. Agreement between methods doesn't show that they're right.", "quantities": [{"quantity": "the free-energy barrier at 25 °C, in kJ/mol, as the largest rise from the separate reactants, their complex or an intermediate", "methods_and_checks": ["Each cluster is a free molecule, whose name gives the bond that breaks after a dash, or as atoms 1 and 2 of its SMILES, and one step's rate isn't a film's etch rate. The functionals' values are def2-TZVPD single points by PySCF 2.15.1, in SMD water unless another continuum is named, on B3LYP-D4's structures, which a learned potential proposed, and with B3LYP-D4's vibrations. Any CCSD(T) is Psi4 1.11's DLPNO, with MP2's correction to the basis limit and ωB97M-V's solvation. The separate reactants are the cluster alone, and the etchant with its waters, each at 1 mol/L but for water, which is pure. Every method's barrier is along the path whose top is the lowest found by ωB97M-V, though it may start from a minimum beside that path, and every method's highest free energy is on that same path, which needn't be the lowest by the other methods. These calculations missed their check against measurements. ωB97M-V's barriers are 13 kJ/mol (17%) off on average for molecules in water, and order 49 of 53 clearly different pairs rightly, but its differences are about as far off as the measured ones are large. Against films' etch rates it's 27 kJ/mol (30%) off for Si, Ge and their compounds, and 44 (54%) too low for metals' oxides. It orders only 24 of 35 clear pairs of films rightly, and wrongly makes nitride faster than silica in dilute HF, and Ge slower than Si in H₂O₂.", "In our oxidations by peroxides, ωB97M-V is on average 14 kJ/mol (about 12% of the barrier) above CCSD(T) at 100 highest saddles whose O–O is over 1.7 Å, by up to 49, but on average level with it at 292 shorter ones. So a barrier with a long O–O is probably too high, and its choice between two mechanisms with unlike O–O lengths is unreliable.", "The products' complex is the lowest oxidised form that was found, which may lie further steps beyond the last saddle."], "members": [{"member": "Si(OH)₂–Si on an edge of a ten-atom cage cut from silicon and capped with H, as on a (100) face", "note": "Oxidation in several steps.", "ωB97M-V": 32.8, "PBE0-D3(BJ)": 41.8, "r²SCAN-D4": 35.8, "LC-ωPBE-D3(BJ)": 49.2, "ωB97M-V in C-PCM": 35.3}, {"member": "Si(OH)₂–Ge on an edge of a ten-atom cage cut from silicon and capped with H, as on a (100) face, with Si elsewhere", "note": "Oxidation in several steps.", "ωB97M-V": 40.3, "PBE0-D3(BJ)": 50.1, "r²SCAN-D4": 42.5, "LC-ωPBE-D3(BJ)": 55.5, "ωB97M-V in C-PCM": 34.8}, {"member": "Ge(OH)₂–Si on an edge of a ten-atom cage cut from silicon and capped with H, as on a (100) face, with Si elsewhere", "note": "Oxidation in several steps.", "ωB97M-V": 37.9, "PBE0-D3(BJ)": 40.5, "r²SCAN-D4": 32.7, "LC-ωPBE-D3(BJ)": 72.5, "ωB97M-V in C-PCM": 32.0}, {"member": "Ge(OH)₂–Ge on an edge of a ten-atom cage cut from germanium and capped with H, as on a (100) face", "note": "Oxidation in several steps.", "ωB97M-V": 80.8, "PBE0-D3(BJ)": 67.1, "r²SCAN-D4": 41.7, "LC-ωPBE-D3(BJ)": 109.4, "ωB97M-V in C-PCM": 69.4}], "agreement": {"margin": 4.0, "all methods": {"on_each_member's_sign": {"agree": 4, "disagree": 0}, "on_each_pair's_order": {"agree": 2, "disagree": 1, "too_close_to_tell": 3}}, "PBE0-D3(BJ) against ωB97M-V": {"on_each_member's_sign": {"agree": 4, "disagree": 0}, "on_each_pair's_order": {"agree": 4, "disagree": 0, "too_close_to_tell": 2}, "mean_difference": 1.93, "mean_absolute_difference_as_percent_of_the_mean_size": 18.3, "mean_absolute_difference_in_changes_between_members_as_percent_of_their_mean_size": 52.5}, "r²SCAN-D4 against ωB97M-V": {"on_each_member's_sign": {"agree": 4, "disagree": 0}, "on_each_pair's_order": {"agree": 3, "disagree": 0, "too_close_to_tell": 3}, "mean_difference": -9.77, "mean_absolute_difference_as_percent_of_the_mean_size": 25.8, "mean_absolute_difference_in_changes_between_members_as_percent_of_their_mean_size": 91.3}, "LC-ωPBE-D3(BJ) against ωB97M-V": {"on_each_member's_sign": {"agree": 4, "disagree": 0}, "on_each_pair's_order": {"agree": 5, "disagree": 0, "too_close_to_tell": 1}, "mean_difference": 23.7, "mean_absolute_difference_as_percent_of_the_mean_size": 49.4, "mean_absolute_difference_in_changes_between_members_as_percent_of_their_mean_size": 48.1}, "ωB97M-V in C-PCM against ωB97M-V": {"on_each_member's_sign": {"agree": 4, "disagree": 0}, "on_each_pair's_order": {"agree": 3, "disagree": 0, "too_close_to_tell": 3}, "mean_difference": -5.07, "mean_absolute_difference_as_percent_of_the_mean_size": 13.2, "mean_absolute_difference_in_changes_between_members_as_percent_of_their_mean_size": 28.8}}}, {"quantity": "the path's highest free energy above the separate reactants at 25 °C, in kJ/mol", "methods_and_checks": ["Each cluster is a free molecule, whose name gives the bond that breaks after a dash, or as atoms 1 and 2 of its SMILES, and one step's rate isn't a film's etch rate. The functionals' values are def2-TZVPD single points by PySCF 2.15.1, in SMD water unless another continuum is named, on B3LYP-D4's structures, which a learned potential proposed, and with B3LYP-D4's vibrations. Any CCSD(T) is Psi4 1.11's DLPNO, with MP2's correction to the basis limit and ωB97M-V's solvation. The separate reactants are the cluster alone, and the etchant with its waters, each at 1 mol/L but for water, which is pure. Every method's barrier is along the path whose top is the lowest found by ωB97M-V, though it may start from a minimum beside that path, and every method's highest free energy is on that same path, which needn't be the lowest by the other methods. These calculations missed their check against measurements. ωB97M-V's barriers are 13 kJ/mol (17%) off on average for molecules in water, and order 49 of 53 clearly different pairs rightly, but its differences are about as far off as the measured ones are large. Against films' etch rates it's 27 kJ/mol (30%) off for Si, Ge and their compounds, and 44 (54%) too low for metals' oxides. It orders only 24 of 35 clear pairs of films rightly, and wrongly makes nitride faster than silica in dilute HF, and Ge slower than Si in H₂O₂.", "In our oxidations by peroxides, ωB97M-V is on average 14 kJ/mol (about 12% of the barrier) above CCSD(T) at 100 highest saddles whose O–O is over 1.7 Å, by up to 49, but on average level with it at 292 shorter ones. So a barrier with a long O–O is probably too high, and its choice between two mechanisms with unlike O–O lengths is unreliable.", "The products' complex is the lowest oxidised form that was found, which may lie further steps beyond the last saddle."], "members": [{"member": "Si(OH)₂–Si on an edge of a ten-atom cage cut from silicon and capped with H, as on a (100) face", "ωB97M-V": 28.3, "PBE0-D3(BJ)": 32.3, "r²SCAN-D4": 22.6, "LC-ωPBE-D3(BJ)": 49.2, "ωB97M-V in C-PCM": 25.8}, {"member": "Si(OH)₂–Ge on an edge of a ten-atom cage cut from silicon and capped with H, as on a (100) face, with Si elsewhere", "ωB97M-V": 32.0, "PBE0-D3(BJ)": 36.2, "r²SCAN-D4": 25.2, "LC-ωPBE-D3(BJ)": 51.6, "ωB97M-V in C-PCM": 22.5}, {"member": "Ge(OH)₂–Si on an edge of a ten-atom cage cut from silicon and capped with H, as on a (100) face, with Si elsewhere", "ωB97M-V": 37.9, "PBE0-D3(BJ)": 40.5, "r²SCAN-D4": 32.7, "LC-ωPBE-D3(BJ)": 72.5, "ωB97M-V in C-PCM": 32.0}, {"member": "Ge(OH)₂–Ge on an edge of a ten-atom cage cut from germanium and capped with H, as on a (100) face", "ωB97M-V": 80.8, "PBE0-D3(BJ)": 67.1, "r²SCAN-D4": 41.7, "LC-ωPBE-D3(BJ)": 109.4, "ωB97M-V in C-PCM": 69.4}], "agreement": {"margin": 4.0, "all methods": {"on_each_member's_sign": {"agree": 4, "disagree": 0}, "on_each_pair's_order": {"agree": 5, "disagree": 0, "too_close_to_tell": 1}}, "PBE0-D3(BJ) against ωB97M-V": {"on_each_member's_sign": {"agree": 4, "disagree": 0}, "on_each_pair's_order": {"agree": 5, "disagree": 0, "too_close_to_tell": 1}, "mean_difference": -0.725, "mean_absolute_difference_as_percent_of_the_mean_size": 13.7, "mean_absolute_difference_in_changes_between_members_as_percent_of_their_mean_size": 33.7}, "r²SCAN-D4 against ωB97M-V": {"on_each_member's_sign": {"agree": 4, "disagree": 0}, "on_each_pair's_order": {"agree": 5, "disagree": 0, "too_close_to_tell": 1}, "mean_difference": -14.2, "mean_absolute_difference_as_percent_of_the_mean_size": 31.7, "mean_absolute_difference_in_changes_between_members_as_percent_of_their_mean_size": 62.9}, "LC-ωPBE-D3(BJ) against ωB97M-V": {"on_each_member's_sign": {"agree": 4, "disagree": 0}, "on_each_pair's_order": {"agree": 5, "disagree": 0, "too_close_to_tell": 1}, "mean_difference": 25.9, "mean_absolute_difference_as_percent_of_the_mean_size": 57.9, "mean_absolute_difference_in_changes_between_members_as_percent_of_their_mean_size": 32.3}, "ωB97M-V in C-PCM against ωB97M-V": {"on_each_member's_sign": {"agree": 4, "disagree": 0}, "on_each_pair's_order": {"agree": 5, "disagree": 0, "too_close_to_tell": 1}, "mean_difference": -7.32, "mean_absolute_difference_as_percent_of_the_mean_size": 16.4, "mean_absolute_difference_in_changes_between_members_as_percent_of_their_mean_size": 18.5}}}]}